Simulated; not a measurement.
{"formula": "Tl3GdBr6", "space_group": "P2_1/c", "property": "Bader charges", "method": {"name": "r²SCAN+rVV10, with Bader's analysis of the density", "program": "our DFT code", "known_error": "In our tests on over 100 crystals, our DFT code's and VASP's mean charges of an element differed by 0.01 e in the median, and by about 0.3 e at most, in perchlorates, where our DFT code's match a calculation with all the electrons."}, "notes": ["A Bader charge is not an oxidation state: in a salt it's usually smaller, and in an alloy it also counts how the atoms share the space.", "Our own script averages the atoms' charges, and gives any maximum of the density on a bond between two like atoms of a non-metal or metalloid to those atoms.", "The values leave out spin–orbit coupling.", "The remaining notes are on the crystal's structure and ground state.", "Without spin–orbit coupling, the gap in r²SCAN+rVV10 of a halide of Tl or Pb is typically about 10% too narrow.", "With spin–orbit coupling a gap in r²SCAN+rVV10 is usually too narrow, so it needn't be nearer the real one than the gap without.", "r²SCAN+rVV10 can choose the wrong magnetic order, or give one to a crystal that really has none."], "caution": "The crystal's structure or ground state is in some doubt; see the notes after the results.", "values": {"mean_charges_e": {"Tl": 0.7, "Gd": 2.0, "Br": -0.68}, "mean_basin_volumes_Å3": {"Tl": 31.9, "Gd": 17.0, "Br": 39.0}}, "structure": {"cell": {"a": 7.42, "b": 8.597, "c": 12.618, "beta": 120.27}, "sites": [["Tl", "2a", 0, 0, 0], ["Tl", "4e", 0.1935, 0.0995, 0.7428], ["Gd", "2d", 0.5, 0, 0.5], ["Br", "4e", 0.1321, 0.1587, 0.4503], ["Br", "4e", 0.2812, 0.7155, 0.4236], ["Br", "4e", 0.4184, 0.0626, 0.2606]], "relaxed_in": "r²SCAN+rVV10", "starting_structure": "a guess, made by putting other elements into another crystal's structure, and relaxing or resizing it with learned potentials"}, "ground_state": {"method": "r²SCAN+rVV10", "program": "our DFT code", "energy_above_hull_meV_per_atom": 35, "magnetic_order": "ferromagnetic", "kind_of_order_is_decided_in_this_method": false}, "notes_on_the_results": {"notes": ["The remaining notes are on the crystal's structure and ground state.", "The magnetic order is undecided, since the lowest states are too close to rank with confidence. The spins lie 7.4 Å or more apart and hardly couple, so they would be paramagnetic at all but the lowest temperatures."]}, "run_times": {"this_property": ["Our DFT code, r²SCAN+rVV10 single point with Bader charges (20 atoms, 60 k-points, spin-polarised): 79 s on 16 vCPUs (AMD EPYC)."]}}